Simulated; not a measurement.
{"formula": "Cs4KAt5", "space_group": "I4/mmm", "property": "relaxed structure and formation energy", "method": {"name": "r²SCAN+rVV10", "program": "our DFT code", "known_error": "On compounds with a large volume per atom in our tests, it missed measured formation enthalpies by 0.06 eV per atom and volumes by 1.7% on average."}, "notes": ["A learned potential took the relaxation's first steps, and DFT finished it. No distortion of lower symmetry was looked for, except any that an order of spins or orbitals brings, so the crystal may be unstable against one.", "The values with spin–orbit coupling rest on a further run, with no atom moved. All the others leave it out. In our tests on six compounds, our DFT code and VASP differed by 0.01 eV per atom on average in the coupling's effect on the formation energy.", "The hull is built from a list of measured and predicted phases of these elements, in the same method. Most of those were relaxed by a learned potential and then loosely by DFT, which in a few left the potential's cell as it was.", "A label such as Cs1 counts that element's sites, in the structure's order.", "The formation energy is relative to bcc Cs, bcc K and solid At₂ (a calculated form, as the solid has never been made).", "Our list of phases has no other structure of this formula, so none was compared.", "Nearly all the compounds of At from which the hull is built are copies of like elements' compounds, so a missing competing phase is likelier than usual.", "Spin–orbit coupling, left out unless a result names it, is strong in At. In our r²SCAN tests it raised four astatides' formation energies by 0.2 eV per At atom, lowered KAtF₄'s by as much, and narrowed the astatides' gaps by up to 0.9 eV.", "Astatine has no stable isotope, so this crystal is radioactive.", "The gap in r²SCAN+rVV10 is typically 20 to 30% too narrow, by our tests.", "With spin–orbit coupling a gap in r²SCAN+rVV10 is usually too narrow, so it needn't be nearer the real one than the gap without."], "values": {"formation_energy_eV_per_atom": -1.543, "energy_above_hull_meV_per_atom": 46, "band_gap_eV": 3.57, "gap_is_direct": true, "least_direct_gap_eV": 3.57, "density_g_per_cm3": 4.67, "volume_Å3_per_atom": 57.63, "magnetic_order": "none", "formation_energy_with_spin_orbit_eV_per_atom": -1.434, "band_gap_with_spin_orbit_eV": 2.76, "least_direct_gap_with_spin_orbit_eV": 2.76, "dimensions_of_bonding": 3, "is_polar": false, "nearest_neighbours_Å": {"K–At": 3.65, "Cs–At": 3.81}, "neighbours": {"Cs1": "6 At (4 at 3.87, 1 at 3.91 and 1 at 3.96 Å) [CsAt₆ octahedron]", "Cs2": "6 At (1 at 3.81, 4 at 3.87 and 1 at 3.91 Å) [CsAt₆ octahedron]", "K": "6 At (2 at 3.65 and 4 at 3.87 Å) [KAt₆ octahedron]", "At1": "2 Cs at 3.81 Å and 4 K at 3.87 Å", "At2": "1 K at 3.65 Å and 5 Cs (4 at 3.87 and 1 at 3.96 Å)", "At3": "6 Cs (4 at 3.87 and 2 at 3.91 Å)"}, "lowest_mixture_of_other_formulas": [{"formula": "CsAt", "space_group": "Pm-3m", "share_of_atoms": 0.8, "formation_energy_eV_per_atom": -1.614, "structure_is_by_analogy": true}, {"formula": "KAt", "space_group": "Fm-3m", "share_of_atoms": 0.2, "formation_energy_eV_per_atom": -1.491, "structure_is_by_analogy": true}], "energy_above_that_mixture_meV_per_atom": 46}, "structure": {"cell": {"a": 5.472, "c": 38.496}, "sites": [["Cs", "4e", 0, 0, 0.1977], ["Cs", "4e", 0, 0, 0.401], ["K", "2a", 0, 0, 0], ["At", "2b", 0, 0, 0.5], ["At", "4e", 0, 0, 0.0949], ["At", "4e", 0, 0, 0.2994]], "relaxed_in": "r²SCAN+rVV10", "before_relaxation": {"source": "a guess, made by putting other elements into another crystal's structure, with its cell estimated from like compounds, by learned potentials and a fit to DFT's volumes", "space_group": "I4/mmm", "cell": {"a": 5.499, "c": 38.726}, "sites": [["Cs", "4e", 0, 0, 0.1943], ["Cs", "4e", 0, 0, 0.3979], ["K", "2a", 0, 0, 0], ["At", "2b", 0, 0, 0.5], ["At", "4e", 0, 0, 0.0915], ["At", "4e", 0, 0, 0.2946]]}}, "notes_on_the_results": {"notes": ["The relaxed crystal is itself among the listed phases, one built by analogy with a form of Cs₄KI₅.", "No moments survive from a start with parallel spins.", "The band gap is direct, at Γ."]}, "run_times": {"relaxation_and_ground_state": ["The learned potential PET-MAD, first guess at the structure, which DFT may not use (10 atoms): 14 s on 4 vCPUs (AMD EPYC).", "Our DFT code, r²SCAN+rVV10 single point, 2 runs (10 atoms, 25 k-points): 36 s and 2.3 min (spin-polarised) on 4 vCPUs (Intel Xeon).", "Our DFT code, r²SCAN+rVV10 relaxation (10 atoms, 25 k-points, 18 steps): 7.5 min on 4 vCPUs (Intel Xeon).", "Our DFT code, r²SCAN+rVV10 relaxation (10 atoms, 81 k-points, 2 steps): 43 s on 16 vCPUs (Intel Xeon).", "Our DFT code, r²SCAN+rVV10 single point with band energies (10 atoms, 25 k-points, bands at 29 k-points): 21 s on 16 vCPUs (Intel Xeon).", "Our DFT code, r²SCAN+rVV10 single point with band energies (10 atoms, 25 k-points, bands at 3 k-points): 29 s on 4 vCPUs (Intel Xeon).", "Our DFT code, r²SCAN+rVV10+SOC single point with band energies, 2 runs (10 atoms, 25 k-points): 68 s (bands at 7 k-points) and 6.2 min (with a search for the band edges over many further k-points) on 16 vCPUs (Intel Xeon).", "Together these used 3.0 vCPU-hours."]}}